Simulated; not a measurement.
{"material": "Cmcm CaAg(001) on Pm-3m Ca₃BiN(110)", "family": "metals on semiconductors and insulators", "design": {"substrate": "Ca3BiN", "film": "CaAg", "fit": 1}, "method": "One abrupt interface between two stoichiometric slabs in vacuum, at 0 K, with the film strained to the substrate. Indices are on the axes of each space group's standard setting. Each crystal was relaxed beforehand in r²SCAN+rVV10 in VASP. The learned potential PET-MAD ranked its faces and endings, and with D3 chose the arrangement, and but for magnetic metals and some other magnets set the film's thinning and inner displacements and each slab's far face, which DFT holds as they are. r²SCAN+rVV10 in our DFT code (PAW, 480 eV, dipole correction) relaxed up to 6 Å on each side of the interface, and the same atoms of each slab alone, for up to three pairs of endings. The values are those of the pair with the highest work of separation less the cost of its two cuts, which is the potential's less what the bare slabs gain in DFT. Band edges are those of the unstrained bulk crystals in HSE06, plus any spin–orbit shift, lined up by the atoms' potentials in each slab's middle, and followed to the interface along any field there. The spin–orbit shifts of Ca₃BiN are HSE06's own, on that build. They're how far the whole zone's edges move, against the mean potential, when the coupling is turned on.", "check_against_measurements": {"summary": "The barriers were compared with published measurements on 249 pairs, whatever face was measured and with a pair's two barriers related by its measured gap, and were 0.45 eV off for electrons and 0.53 for holes (root mean square), with the largest misses on wide gaps. Their differences between two substrates under one metal beat predicting none, though for electrons only narrowly without the gaps of over 5 eV, but those between two metals on one substrate didn't: they were 0.44 eV off against 0.38, though 70% of those measured at 0.2 eV or more had the right sign. The works were compared with those of 62 pairs, mostly from liquid drops on ceramics or glass and then raised by 28% (the median by which the solid metals' calculated surface energies exceed their liquids' measured surface tensions), and were 0.76 J/m² too high on average, most of all on nitrides, SiC and diamond, and their differences were worse than predicting none (1.04 against 0.54 J/m²). The dipole is unchecked. Where two metals' barriers were calculated to differ by 0.65 eV or more, the measured difference was typically a third of that, so a ranking of metals is the calculation's, and may not hold in real contacts. The 25 electron barriers that were calculated at 0.6 eV or less, with 1.5 eV or more for holes, were 0.5 eV too low on average. About a fifth of the library was added after this comparison: most of its magnets, ordered alloys and semimetals, every crystal of over 24 atoms, and those with Pr, Nd or a noble gas. Eleven electron barriers with those metals, seven of them Cr's, were then 0.77 eV off, or 0.43 without Cr on BN, which was 2.2 eV too low. Three more were stopped unfinished.", "properties": {"electron barrier": {"bar": "missed, with an error in a change of substrate of 0.63 eV, against a bar of 0.40 and 1.31 for predicting no change", "least_change_taken_as_resolved": "0.65 eV"}, "hole barrier": {"bar": "missed, with an error in a change of substrate of 0.80 eV, against a bar of 0.40 and 1.71 for predicting no change", "least_change_taken_as_resolved": "0.8 eV"}}, "failed": {"a barrier's change between two metals on one substrate": "an error of 0.44 eV, against a bar of 0.40 and 0.38 for predicting no change", "work of separation": "an error in a change of 1.04 J/m², against a bar of 0.45 and 0.54 for predicting no change"}}, "known_limit": "Against measurements of liquid metals on crystals with a gap, this method's works of separation did worse than predicting no change. They are those of ideal, clean faces, and can be many times the measured ones, above all on diamond, SiC and nitrides.", "warnings": ["Nothing tests how far the two crystals would react in time, or whether this interface could be grown. Other faces, endings or oxygen contents can give very different values."], "caution": "Some of these results are doubtful; see the notes after them.", "substrate": {"formula": "Ca3BiN", "space_group": "Pm-3m", "lattice_lengths_A": [4.877, 4.877, 4.877], "face": "(110)", "cells_in_the_ending": 1, "outer_planes_before_relaxing": "Ca, CaBiN at 1.7 Å (the cut goes through a plane of Ca₂, and leaves it partly filled, with Ca)", "on_the_relaxed_bare_face": "each element's outermost atom lies at a depth of 0.0 Å for Ca, 1.3 Å for Bi and 1.4 Å for N", "hse06_gap_eV": 0.6, "r2scan_rvv10_gap_without_spin_orbit_coupling_eV": 0.7, "spin_orbit_coupling_included": true, "bare_ionisation_energy_eV": 1.72, "bare_electron_affinity_eV": 1.11}, "film": {"formula": "CaAg", "space_group": "Cmcm", "lattice_lengths_A": [3.979, 11.276, 4.695], "face": "(001)", "cells_in_the_ending": 1, "outer_planes_before_relaxing": "CaAg, CaAg at 2.3 Å", "on_the_relaxed_bare_face": "each element's outermost atom lies at a depth of 0.0 Å for Ca and 0.1 Å for Ag", "note": "The lattice lengths are the unstrained crystal's, and the bare levels the strained film's.", "bare_work_function_eV": 3.17}, "fit": "6 cells of CaAg(001) on 4 of Ca₃BiN(110), with [110] along [1-12], in 134.5 Å² and 200 atoms; the film is strained by +0.1% and −0.1% in the plane and +0.1% along its normal", "values": {"electron_barrier_eV": null, "hole_barrier_eV": null, "work_of_separation_J_per_m2": null, "shortest_distance_across_A": null, "interface_dipole_eV": null}, "standard_errors": {"electron_barrier_eV": null, "hole_barrier_eV": null, "interface_dipole_eV": null}, "definitions": {"electron_barrier_eV": "The substrate's conduction edge less the Fermi level.", "hole_barrier_eV": "The Fermi level less the substrate's valence edge.", "work_of_separation_J_per_m2": "The energy to part the interface into two relaxed slabs, with the film still strained.", "shortest_distance_across_A": "The shortest distance between an atom of the substrate and one of the film.", "interface_dipole_eV": "How far joining raises the film's levels against the substrate's, from where a common vacuum level puts them.", "standard_errors": "Rough allowances for tied endings, a field in a slab, charge in r²SCAN's bands or a semimetal's gap on the k-mesh. They aren't statistical, and leave out the method's own error."}, "search": ["Ca₃BiN ends, before relaxing and in one cell of its face, in Ca, CaBiN at 1.7 Å (the cut goes through a plane of Ca₂, and leaves it partly filled, with Ca)", "CaAg ends, before relaxing and in one cell of its face, in CaAg, CaAg at 2.3 Å"], "other_endings": [], "bonding": null, "structure": null, "notes_on_the_results": {"warnings": ["Ca₃BiN's bare levels, and so the dipole, are those of its partly filled plane, and may be far from a real surface's. So may the line-up, where the crystals hardly bond.", "The Fermi level has reached r²SCAN's own conduction band, whose carriers hold it back, so the barriers are less sure. The edges are read just behind the relaxed atoms.", "The joined cell has rearranged, moving an atom of Ca in CaAg by 3.8 Å, and another search could end elsewhere.", "Relaxation hadn't settled in the joined cell (0.17 eV/Å).", "The comparison with measurements had no search of the whole zone, and took every spin–orbit shift from r²SCAN, so it doesn't test how the edges of Ca₃BiN are found here."], "why_null": "Values of electron_barrier_eV, hole_barrier_eV, work_of_separation_J_per_m2, shortest_distance_across_A, interface_dipole_eV, bonding and structure that aren't known to be sound are left out."}, "run_times": ["structure search with the learned potential PET-MAD and D3 (200 atoms): 604 s on 16 vCPUs (AMD EPYC).", "r²SCAN+rVV10 potentials and edges of a bulk crystal in our DFT code (5 atoms): 5 s on 16 vCPUs (AMD EPYC).", "HSE06 band edges of a bulk crystal in our DFT code (5 atoms): 7 s on 16 vCPUs (AMD EPYC).", "r²SCAN+rVV10 relaxation of a slab in our DFT code (200 atoms): 3,773 s on 16 vCPUs (Intel Xeon).", "r²SCAN+rVV10 single point of a slab in our DFT code (200 atoms): 3,699 s on 60 vCPUs (Intel Xeon).", "r²SCAN+rVV10 relaxation of a slab in our DFT code (140 atoms): 178 s on 16 vCPUs (Intel Xeon).", "r²SCAN+rVV10 single point of a slab in our DFT code (140 atoms): 98 s on 60 vCPUs (AMD EPYC).", "r²SCAN+rVV10 relaxation of a slab in our DFT code (60 atoms): 298 s on 16 vCPUs (Intel Xeon).", "r²SCAN+rVV10 single point of a slab in our DFT code (60 atoms): 175 s on 16 vCPUs (AMD EPYC).", "HSE06 band edges of Ca₃BiN, at listed points and over the zone, in our DFT code (5 atoms): 8 s on 16 vCPUs (AMD EPYC).", "HSE06 band edges of Ca₃BiN over the zone, without and with spin–orbit coupling, each started from r²SCAN, in our DFT code (5 atoms): 58 s on 16 vCPUs (Intel Xeon)."]}